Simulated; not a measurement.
{"formula": "FePd3Pt2", "space_group": "Cmmm", "property": "plasma frequency and Fermi velocity", "method": {"name": "r²SCAN", "program": "The DFT code and BoltzTraP2 26.3.1", "known_error": "In our tests on 28 metals, its plasma frequencies missed the measured ones by 13% in the median and were mostly too high, most of all in the magnets Fe and FeSn, at 1.7 and 2.6 times the measured."}, "notes": ["BoltzTraP2 interpolated the bands from 2508 irreducible k-points. The sums over the Fermi surface are at 300 K, without spin–orbit coupling. The plasma frequency is Drude's, unscreened. All electrons are taken to have one mean free path λ, which isn't calculated. Correlations that make electrons heavier are left out.", "These are the figures of the magnetic order that is given, and can change much with that order.", "The remaining notes are on the crystal's structure and ground state.", "r²SCAN can give a metal moments that are too large, or that the real one lacks, and can choose the wrong order."], "structure": {"cell": {"a": 3.889, "b": 11.56, "c": 3.912}, "sites": [["Fe", "2a", 0, 0, 0], ["Pd", "2c", 0.5, 0, 0.5], ["Pd", "4i", 0, 0.338, 0], ["Pt", "4j", 0, 0.1633, 0.5]], "relaxed_in": "r²SCAN", "starting_structure": "a guess, made by putting other elements into another crystal's structure, and relaxing or resizing it with learned potentials"}, "values": {"plasma_frequency_eV": 5.65, "rms_fermi_velocity_1e5_m_per_s": 5.09, "resistivity_times_mean_free_path_1e-16_ohm_m2": 9.39, "lowest_plasma_frequency_eV": 5.2, "highest_plasma_frequency_eV": 6.36, "resistivity_times_mean_free_path_along_best_axis_1e-16_ohm_m2": 7.48, "resistivity_times_mean_free_path_along_worst_axis_1e-16_ohm_m2": 11.4, "spin_polarisation_of_current_percent": 29}, "ground_state": {"method": "r²SCAN", "program": "dft", "energy_above_hull_meV_per_atom": 0, "magnetic_order": "ferromagnetic"}, "notes_on_the_results": {"notes": ["The plasma frequency is 6.36 eV along a, 5.33 along c and 5.20 along b, with a root mean square of 5.65.", "The resistivity times λ is 7.48 × 10⁻¹⁶ Ω m² along a, 10.2 along c and 11.4 along b, with a harmonic mean of 9.39.", "The mean plasma frequency is 4.54 eV for the majority spin and 3.37 eV for the minority spin, which add in squares. In these sums the two spins have 0.24 and 0.45 states per eV and atom, with root-mean-square velocities of 6.98 and 3.74 × 10⁵ m/s. With one relaxation time, the current's spin polarisation is 29%, in favour of the majority spin."]}, "run_times": {"this_property": ["r²SCAN single point with band energies, 12 runs (6 atoms, 1,280 k-points, spin-polarised): from 16 s (bands at 149 k-points) to 26 s (bands at 501 k-points) on 16 vCPUs (AMD EPYC), summing to 4.3 min.", "BoltzTraP2, band interpolation and Boltzmann transport, 4 runs (6 atoms, 13 bands): from 15 s (149 irreducible k-points) to 68 s (2,508 irreducible k-points) on 4 vCPUs (AMD EPYC), summing to 2.1 min.", "Together these used 78 vCPU-minutes."]}}